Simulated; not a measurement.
{"material": "P-3m1 GeSb₄Te₇(0001) on P4₂/nmc ZrO₂(101)", "family": "junctions of semiconductors and insulators", "design": {"substrate": "ZrO2 P4_2/nmc", "film": "GeSb4Te7", "fit": 1}, "method": "Our DFT code. r²SCAN+rVV10 with PAW at 480 eV and a dipole correction, on two stoichiometric slabs that meet at one interface, in vacuum. A metal's slab is about 12 Å thick, and another's about 18 to 22 Å, or less in the densest crystals. The learned potential PET-MAD, with D3, thins the strained film, relaxes each slab's far face, and searches the placings of a few stored endings. It moves a magnetic metal, and some other magnets, only as a whole, and those thin as a usual metal does. For up to three pairs of endings, DFT then relaxes up to 6 Å on each side of the interface, with the rest of the film rigid, and the same atoms of each slab alone. The values are those of the pair with the highest work of separation less the cost of its two cuts, which is the potential's less what the bare slabs gain in DFT. Band edges are the unstrained bulk crystals' in HSE06, plus spin–orbit shifts from r²SCAN in VASP where an element is as heavy as Cu (in a magnet, only with Se, Br, Te or I). They are lined up by the atoms' potentials in each slab's middle, and followed to the interface along any field there. Where a metal's carriers enter r²SCAN's own bands, they are read just behind the relaxed atoms. The crystals were relaxed once beforehand in VASP's r²SCAN+rVV10, and PET-MAD ranked their faces.", "check_against_measurements": {"summary": "The valence offsets were compared with published measurements on 103 pairs, whatever face was measured, and the conduction offsets on 40, many of them derived from measured gaps. They were 0.91 and 0.93 eV off (root mean square). Half of the valence offsets were within 0.38 eV, but 19 missed by over 1 eV, and the worst by 3.9 eV. Sorted afterwards, those with a face that is said to be made neutral by a partly filled plane, or with a warning of a field, did no better than predicting no change, and those with a gap of over 6 eV were about 1.2 eV off. The work and the dipole are unchecked. About a fifth of the library was added after this comparison: most of its magnets, ordered alloys and semimetals, every crystal of over 24 atoms, and those with Pr, Nd or a noble gas.", "properties": {"valence offset": {"bar": "missed, with a mean error in a change of 0.92 eV, against a bar of 0.35 and 1.76 for predicting no change", "least_change_taken_as_resolved": "0.95 eV"}, "conduction offset": {"bar": "missed, with a mean error in a change of 0.70 eV, against a bar of 0.35 and 1.42 for predicting no change", "least_change_taken_as_resolved": "0.95 eV"}}}, "no_result": "The band edges of bulk GeSb₄Te₇ couldn't be calculated, so no DFT was run on the interface. The electrons did not reach self-consistency.", "run_times": ["structure search with the learned potential PET-MAD and D3 (120 atoms): 280 s on 16 vCPUs (Intel Xeon).", "r²SCAN+rVV10 potentials and edges of a bulk crystal in our DFT code, 2 runs (6 to 12 atoms): 4 to 17 s each on 16 vCPUs (AMD EPYC).", "HSE06 band edges of a bulk crystal in our DFT code, 2 runs (6 to 12 atoms): 6 to 36 s each on 16 vCPUs (AMD EPYC)."]}